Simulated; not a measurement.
{"series": "The slip by 1/6[1 1 -2] on (1 1 1) in fcc Rh, by biaxial strain", "what_changes": "the biaxial strain", "about": "These values are gathered from the members' own records, and the series may have further members that aren't given here. A pair of members is compared in the methods that have both. The methods disagree on it if two put it in opposite orders, each by more than any stated margin, and it's otherwise too close to tell if one is within that margin. Signs are counted likewise. A percentage is null where the mean size is within the margin. Agreement between methods doesn't show that they're right.", "quantities": [{"quantity": "the highest energy on the straight path, in mJ/m²", "methods_and_checks": [{"for": ["−2% of biaxial strain", "+2% of biaxial strain"], "about": "r²SCAN relaxed a member in the DFT code, with plane waves and PAW, and any other functional is a single point on that structure, scaled to its own volume but for HSE06 and TASK. The strain lies in the fault's plane, and the crystal is free along the normal. The energy of slip hasn't been checked against measurements. The effect of strain or of carriers hasn't been checked against measurements."}, {"for": ["none"], "about": "r²SCAN relaxed a member in the DFT code, with plane waves and PAW, and any other functional is a single point on that structure, scaled to its own volume but for HSE06 and TASK. The energy of slip hasn't been checked against measurements."}], "members": [{"member": "−2% of biaxial strain", "r2SCAN": 492.0, "PBEsol": 523.0, "RPBE": 436.0, "LDA": 546.0}, {"member": "none", "r2SCAN": 496.0, "PBEsol": 526.0, "RPBE": 436.0, "LDA": 551.0}, {"member": "+2% of biaxial strain", "r2SCAN": 482.0, "PBEsol": 513.0, "RPBE": 422.0, "LDA": 539.0}], "agreement": {"margin": 5.0, "all methods": {"on_each_member's_sign": {"agree": 3, "disagree": 0}, "on_each_pair's_order": {"agree": 2, "disagree": 0, "too_close_to_tell": 1}}, "PBEsol against r2SCAN": {"on_each_member's_sign": {"agree": 3, "disagree": 0}, "on_each_pair's_order": {"agree": 2, "disagree": 0, "too_close_to_tell": 1}, "mean_difference": 30.7, "mean_absolute_difference_as_percent_of_the_mean_size": 6.3, "mean_absolute_difference_in_changes_between_members_as_percent_of_their_mean_size": 7.1}, "RPBE against r2SCAN": {"on_each_member's_sign": {"agree": 3, "disagree": 0}, "on_each_pair's_order": {"agree": 2, "disagree": 0, "too_close_to_tell": 1}, "mean_difference": -58.7, "mean_absolute_difference_as_percent_of_the_mean_size": 12.0, "mean_absolute_difference_in_changes_between_members_as_percent_of_their_mean_size": 28.6}, "LDA against r2SCAN": {"on_each_member's_sign": {"agree": 3, "disagree": 0}, "on_each_pair's_order": {"agree": 2, "disagree": 0, "too_close_to_tell": 1}, "mean_difference": 55.3, "mean_absolute_difference_as_percent_of_the_mean_size": 11.3, "mean_absolute_difference_in_changes_between_members_as_percent_of_their_mean_size": 21.4}}}]}